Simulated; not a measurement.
{"property": "cleavage with guests", "host": "Mo", "host_structure": "bcc", "plane": "(1 0 0)", "guest": "H between sites", "coverage": "10.07 per nm², which is 1 in 1 of the plane's own cells", "series": ["The cleavage of bcc Mo on (1 0 0), with guests between sites, 1 in 1 cell", "The cleavage of bcc Mo on (1 0 0), with H between sites"], "definition": "The guests lie in an ordered sheet at the cut. The work of separation is the energy to part the crystal at a cut, per unit area, and so is the sum of the two new faces' energies. The rigid one moves the two sides apart with no atom relaxed, and the traction is its slope with the opening. The relaxed work's change for each guest is the guest's energy on the new face less that in the crystal, which is the segregation energy in Rice and Wang's theory of embrittlement. A negative one weakens the crystal. The number of guests is fixed, as in a fast fracture, and every cell is neutral. The relaxed work takes them from their lowest form in the crystal to their lowest on a face, and the rigid one parts the crystal as it has relaxed around them. The rigid values are those of one cut. The cut one layer further along, or one that leaves the guests on the other half, can be weaker. Other defects of the same atoms in the crystal, such as a guest on a host atom's site, with that atom pushed out, weren't searched, and may be lower. The z axis is the plane's normal, so a slab's upper face is (1 0 0).", "method": "r²SCAN in VASP 6.6.1 (a patched build), on 10 sites that are 15.8 Å thick, in a cell of 3.15 × 3.15 Å, with about 12.5 Å of vacuum once they're apart. The learned potential PET-MAD ranked the plane's cuts, of which r²SCAN's lowest was taken, and searched the clean faces for a reconstruction in this cell. It then relaxed the guest from a grid over the faces and from just under them, and from the crystal's empty spheres near the cut, in 132 relaxations. r²SCAN relaxed the lowest forms, and every value and structure here is DFT's. In the crystal the plane's lattice and the cell's lean were held, and its height relaxed on the coarser mesh, so the traction at no opening isn't quite zero. The guest was given no moment of its own in its relaxations. In the guest's relaxations, the host's own atoms were given moments only on a face whose clean form has some. Proposed forms in which a layer peels off, or a whole dense plane of a clean face slides onto other sites, were left out, since in a metastable crystal they begin another phase. The slab's middle, with 2 of its atoms, was held as in the crystal. The rest was relaxed on 72 k-points, and the energy is on 196 k-points, with Methfessel–Paxton smearing of 0.16 eV and, where its faces differ, a dipole correction. A relaxation had that only if the slab has a gap and its two vacuum levels differ by over 1 eV. The closed cell has the same points in the plane, and its cut was opened by lengthening its third vector, with fewer points along that as it opens, which can move the curve's tail by up to 3% of the work. All values are from plane waves to 600 eV and the PAW datasets Mo_sv_GW and H_GW. Stresses were corrected for the basis's Pulay stress. Moments, parallel on each face, were tried on any d elements among the atoms that lose bonds. A magnetic state is given if it's over 4 meV lower, so where moments are just setting in, a traction can be too high by a few per cent of the peak. PBEsol, RPBE and r²SCAN+rVV10 repeated the key energies, and the traction at r²SCAN's peak, as single points on its structures, strained to their own lattices, but for r²SCAN+rVV10, which is on r²SCAN's. The other functionals had the starting moments of r²SCAN's magnetic states, and tried no others. Bader's charges are from critic2. Neighbours are listed out to 3.33 Å, or to 1.22 times the nearest one's distance if that is more, and gaps are those on the k-mesh. There is no spin–orbit coupling, zero-point motion or temperature.", "known_errors": "On the cases calculated so far, the main method passed its check against published measurements, most of them taken from abstracts or at second hand: against hydrogen's measured heats of adsorption on metals, less those of solution, the sign was right in 16 of 16. The size was off by 27% (0.19 eV) at the median of 16, and typically 1.3 times the measured one, and the order was right in 96% of the pairs whose measurements differ by over 30%. In a few tests, a finer k-mesh, a thicker slab or single points in a second code, our DFT code, moved a guest's change in the relaxed work by about 0.01 eV, or under 1% of its cell's work. A harder search of 9 random cases moved none by over 0.01 eV. Those forms are included, but a face, or a guest on a site, may have a lower one too. The changes in the rigid work and the traction depend far more on the guest's form, and on how it lies to the cut: with N in AlN, two equally low forms give the first as 0.0 and −1.0 eV. ", "doubts": ["Some of these results are doubtful; see the notes after them."], "change_in_the_relaxed_work_eV_per_guest": {"r2SCAN": -1.24, "PBEsol": -1.13, "RPBE": -1.16, "r2SCAN+rVV10": -1.25}, "agreement_on_that_change": "The methods agree on the sign. They span 0.12 eV, or 10% of their mean size.", "change_in_the_relaxed_work_percent": {"r2SCAN": -28.6, "PBEsol": -25.9, "RPBE": -30.4, "r2SCAN+rVV10": -26.3}, "change_in_the_rigid_work_eV_per_guest": {"r2SCAN": -0.83, "PBEsol": -0.81, "RPBE": -0.78, "r2SCAN+rVV10": -0.84}, "change_in_the_peak_traction_percent": {"r2SCAN": -18.3, "PBEsol": -17.0, "RPBE": -18.8, "r2SCAN+rVV10": -17.7}, "agreement_on_the_traction's_change": "The methods agree on the sign. They span 1.8 percentage points, or 10% of their mean size.", "relaxed_work_of_separation_J_per_m2": {"with_guests": {"r2SCAN": 4.98, "PBEsol": 5.28, "RPBE": 4.21, "r2SCAN+rVV10": 5.65}, "clean": {"r2SCAN": 6.98, "PBEsol": 7.13, "RPBE": 6.04, "r2SCAN+rVV10": 7.66}}, "peak_traction_GPa": {"with_guests": {"r2SCAN": 35.0, "PBEsol": 35.0, "RPBE": 30.1, "r2SCAN+rVV10": 36.7}, "clean": {"r2SCAN": 42.9, "PBEsol": 42.2, "RPBE": 37.1, "r2SCAN+rVV10": 44.6}}, "cut": {"bonds_broken_in_the_cell": "4 Mo–Mo of 2.73 Å, 2 Mo–Mo of 3.15 Å", "outermost_atoms": "1 Mo on both faces", "gap_between_its_atomic_planes_ang": 1.58}, "perfect_crystal_r2SCAN": {"space_group": "Im-3m (229)", "conventional_cell_to_which_the_indices_refer": {"a_ang": 3.151}, "atoms": [{"element": "Mo", "neighbours_ang": "8 Mo at 2.729, 6 Mo at 3.151", "bader_charge_e": 0.0}]}, "guest_in_the_crystal_r2SCAN": {"distance_from_the_cut's_middle_ang": 0.87, "neighbours_ang": "4 Mo at 1.869, 2 Mo at 2.662, 2 Mo at 3.033, 4 H at 3.151", "bader_charge_e": -0.53, "expansion_along_the_normal_on_the_coarser_mesh_ang": 0.25, "that_on_the_finer_mesh_estimated_from_its_remaining_stress_ang": 0.21, "starts_on_the_coarser_mesh": [{"start": "one of the search's", "energy_eV": 0.02, "distance_from_the_cut's_middle_ang": 0.0, "neighbours_ang": "4 Mo at 1.849, 4 Mo at 2.948, 4 H at 3.151"}, {"start": "one of the search's", "ended": "as the one given"}, {"start": "a shake of the best", "energy_eV": 0.0}], "structure": {"cell_ang": [[3.151, 0.0, 0.0], [0.0, 3.151, 0.0], [0.0, 0.0, 16.008]], "atoms_ang": ["Mo 1.650 -1.581 0.927", "Mo 3.226 -3.169 2.448", "Mo 4.802 -4.730 4.034", "Mo 6.378 -6.307 5.606", "Mo 7.953 -7.888 7.187", "Mo 9.529 -9.459 8.767", "Mo 11.105 -11.032 10.339", "Mo 12.680 -12.623 11.925", "Mo 14.256 -14.187 13.446", "Mo 15.832 -15.863 15.191", "H 4.802 -5.403 15.191"]}}, "guest_on_a_face_r2SCAN": {"face": "upper", "height_over_the_host's_outermost_atom_ang": 1.05, "neighbours_ang": "2 Mo at 1.894, 1 Mo at 2.955, 1 Mo at 2.970, 4 H at 3.151", "bader_charge_e": -0.46, "work_function_eV": {"upper_face": 4.8, "lower_face": 3.78}, "starts_on_the_coarser_mesh": [{"start": "one of the search's", "ended": "as the one given"}, {"start": "one of the search's", "energy_eV": 0.1, "face": "upper", "height_over_the_host's_outermost_atom_ang": 0.56, "neighbours_ang": "1 Mo at 2.001, 2 Mo at 2.021, 2 Mo at 2.622, 4 H at 3.151"}, {"start": "a shake of the best", "energy_eV": 0.0}], "structure": {"cell_ang": [[3.151, 0.0, 0.0], [0.0, 3.151, 0.0], [0.0, 0.0, 26.7]], "atoms_ang": ["Mo 1.580 -1.576 6.412", "Mo 3.154 -3.151 7.780", "Mo 4.729 -4.727 9.422", "Mo 6.303 -6.302 10.959", "Mo 7.878 -7.878 12.553", "Mo 9.454 -9.454 14.128", "Mo 11.029 -11.030 15.736", "Mo 12.603 -12.605 17.276", "Mo 14.178 -14.181 18.875", "Mo 15.751 -15.754 20.334", "H 1.570 3.166 21.384"]}}, "clean_slab_r2SCAN": {"work_function_eV": 3.76, "largest_move_from_the_crystal's_sites_ang": 0.16}, "rigid_opening_with_guests_r2SCAN": {"columns": ["opening_ang", "energy_J_per_m2", "traction_GPa", "largest_moment_muB"], "rows": ["0 | 0.0 | 0.3 | –", "0.25 | 0.355 | 25.9 | –", "0.45 | 0.961 | 33.6 | –", "0.65 | 1.657 | 35.0 | –", "0.9 | 2.507 | 32.8 | –", "1.4 | 3.936 | 23.7 | –", "2.2 | 5.253 | 10.7 | 0.72", "apart | 6.234 | – | 0.66"]}, "rigid_opening_clean_r2SCAN": {"columns": ["opening_ang", "energy_J_per_m2", "traction_GPa", "largest_moment_muB"], "rows": ["0 | 0.0 | -0.47 | –", "0.25 | 0.417 | 31.0 | –", "0.45 | 1.152 | 40.9 | –", "0.65 | 2.0 | 42.9 | –", "0.9 | 3.051 | 40.6 | –", "1.4 | 4.79 | 29.3 | –", "2.2 | 6.39 | 12.4 | 0.62", "apart | 7.572 | – | 0.74"]}, "notes_on_the_results": {"doubts": ["From either of two starts, a single point for PBEsol's value kept under half the moments of the state that it repeats, so it may be another magnetic state's.", "From either of two starts, a single point for RPBE's value kept under half the moments of the state that it repeats, so it may be another magnetic state's.", "The clean slab's relaxation reaches its held middle, whose bonds changed by up to 0.9% and whose forces reach 0.5 eV/Å. So a thicker slab may give a lower work.", "r²SCAN gave the host's atoms at the faces moments of up to 0.74 μB, though the crystal isn't a magnet. It tends to overstate metals' magnetism."]}, "run_times": ["r²SCAN relaxation of the crystal, in VASP (1 atoms): 178 s on 16 vCPUs (AMD EPYC).", "a search of cuts and their faces on the learned potential PET-MAD (10 atoms): 68 s on 16 vCPUs (Intel Xeon).", "r²SCAN relaxation of a slab, in VASP, 4 runs (10 to 11 atoms): 165 to 941 s each on 16 vCPUs (AMD EPYC).", "r²SCAN trial of moments, in VASP (10 atoms): 2,384 s on 16 vCPUs (AMD EPYC).", "r²SCAN relaxation of a slab, from a shake, in VASP, 2 runs (10 to 11 atoms): 1,091 to 1,525 s each on 16 vCPUs (AMD EPYC).", "a search of faces in a wider cell on the learned potential PET-MAD (10 atoms): 59 s on 16 vCPUs (AMD EPYC).", "a search of a guest's sites on the learned potential PET-MAD (10 atoms): 36 s on 16 vCPUs (AMD EPYC).", "r²SCAN single point of the closed cell, in VASP, 3 runs (10 to 11 atoms): 101 to 432 s each on 16 vCPUs (AMD EPYC).", "r²SCAN single point of a slab, in VASP, 4 runs (10 to 11 atoms): 327 to 2,352 s each on 16 vCPUs (AMD EPYC, Intel Xeon).", "r²SCAN single point of a partly opened cut, in VASP, 12 runs (10 to 11 atoms): 236 to 2,768 s each on 16 vCPUs (AMD EPYC, Intel Xeon).", "PBEsol relaxation of the crystal, in VASP (1 atoms): 78 s on 16 vCPUs (AMD EPYC).", "PBEsol single point of the closed cell, in VASP, 2 runs (10 to 11 atoms): 113 to 212 s each on 16 vCPUs (AMD EPYC).", "PBEsol single point of a slab, in VASP, 6 runs (10 to 11 atoms): 156 to 1,055 s each on 16 vCPUs (AMD EPYC, Intel Xeon).", "PBEsol single point of a partly opened cut, in VASP, 2 runs (10 to 11 atoms): 126 to 302 s each on 16 vCPUs (AMD EPYC, Intel Xeon).", "RPBE relaxation of the crystal, in VASP (1 atoms): 36 s on 16 vCPUs (AMD EPYC).", "RPBE single point of the closed cell, in VASP, 2 runs (10 to 11 atoms): 129 to 299 s each on 16 vCPUs (AMD EPYC).", "RPBE single point of a slab, in VASP, 6 runs (10 to 11 atoms): 203 to 824 s each on 16 vCPUs (AMD EPYC).", "RPBE single point of a partly opened cut, in VASP, 2 runs (10 to 11 atoms): 172 to 197 s each on 16 vCPUs (AMD EPYC).", "r²SCAN+rVV10 single point of the closed cell, in VASP, 2 runs (10 to 11 atoms): 214 to 505 s each on 16 vCPUs (AMD EPYC).", "r²SCAN+rVV10 single point of a slab, in VASP, 4 runs (10 to 11 atoms): 437 to 2,338 s each on 16 vCPUs (AMD EPYC).", "r²SCAN+rVV10 single point of a partly opened cut, in VASP, 2 runs (10 to 11 atoms): 219 to 501 s each on 16 vCPUs (AMD EPYC, Intel Xeon).", "a search of a guest's sites under the faces on the learned potential PET-MAD (10 atoms): 23 s on 16 vCPUs (Intel Xeon).", "a search of a guest's sites in the crystal on the learned potential PET-MAD (10 atoms): 59 s on 16 vCPUs (AMD EPYC).", "r²SCAN relaxation of the crystal with its guest, in VASP, 2 runs (11 atoms): 278 to 911 s each on 16 vCPUs (Intel Xeon).", "r²SCAN relaxation of the crystal with its guest, from a shake, in VASP (11 atoms): 1,535 s on 16 vCPUs (AMD EPYC)."]}